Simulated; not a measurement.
{"step": "CCHCHCCCH2CC* → CCHCHCCCHCC* + H*", "face": "Ir(211)", "method": "r²SCAN+rVV10 single points in two plane-wave PAW programs, our DFT code and VASP 6.6.1 (at 600 eV, mostly on its GW or hard potentials, with real-space projectors and from a rough start in RPBE), on a saddle and the minima on its two sides, as rev-vdW-DF2 made them from a learned potential's path. They share the slab of 72 atoms, the k-mesh and the smearing. Both values are without spin, so that they can be compared. rev-vdW-DF2 found no moment at the saddle, though r²SCAN may have a lower, magnetic state. The minima needn't be the lowest states of the reactants and products, and a star marks what is adsorbed. This tests the programs, and says nothing of the functional's own error.", "bonded": {"before": "C to 3 Ir; C to 2 Ir (×2); C to 1 Ir (×2)", "top": "C to 4 Ir; C to 2 Ir (×2); H to 1 Ir; C to 1 Ir (×2)", "after": "C to 4 Ir; C to 2 Ir (×2); H to 1 Ir; C to 1 Ir (×2)"}, "top_above_the_minimum_before_it_eV": {"our DFT code": 0.778, "VASP": 0.774, "difference": "0.004 eV, 0.5% of their mean size"}, "top_above_the_minimum_after_it_eV": {"our DFT code": 0.299, "VASP": 0.298, "difference": "0.001 eV, 0.3% of their mean size"}, "run_times": ["r²SCAN+rVV10 single point on a slab in our DFT code, with a search for lower electronic states, 3 runs (84 atoms): 201 to 720 s each on 16 vCPUs (AMD EPYC, Intel Xeon)."]}